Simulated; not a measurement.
{"material": "Cmc2₁ Ge₂ON₂(110) on P4₂/nmc HfO₂(100)", "family": "junctions of semiconductors and insulators", "design": {"substrate": "HfO2 P4_2/nmc", "film": "Ge2ON2", "fit": 1}, "method": "One abrupt interface between two stoichiometric slabs in vacuum, at 0 K, with the film strained to the substrate. Indices are on the axes of each space group's standard setting. Each crystal was relaxed beforehand in r²SCAN+rVV10 in VASP. The learned potential PET-MAD ranked its faces and endings, and with D3 chose the arrangement, and but for magnetic metals and some other magnets set the film's thinning and inner displacements and each slab's far face, which DFT holds as they are. r²SCAN+rVV10 in our DFT code (PAW, 480 eV, dipole correction) relaxed up to 6 Å on each side of the interface, and the same atoms of each slab alone, for up to three pairs of endings. The values are those of the pair with the highest work of separation less the cost of its two cuts, which is the potential's less what the bare slabs gain in DFT. Band edges are those of the unstrained bulk crystals in HSE06, plus any spin–orbit shift from r²SCAN in VASP, lined up by the atoms' potentials in each slab's middle, and followed to the interface along any field there.", "check_against_measurements": {"summary": "The valence offsets were compared with published measurements on 103 pairs, whatever face was measured, and the conduction offsets on 40, many of them derived from measured gaps. They were 0.91 and 0.93 eV off (root mean square). Half of the valence offsets were within 0.38 eV, but 19 missed by over 1 eV, and the worst by 3.9 eV. Sorted afterwards, those with a face that is said to be made neutral by a partly filled plane, or with a warning of a field, did no better than predicting no change, and those with a gap of over 6 eV were about 1.2 eV off. The work and the dipole are unchecked. About a fifth of the library was added after this comparison: most of its magnets, ordered alloys and semimetals, every crystal of over 24 atoms, and those with Pr, Nd or a noble gas.", "properties": {"valence offset": {"bar": "missed, with a mean error in a change of 0.92 eV, against a bar of 0.35 and 1.76 for predicting no change", "least_change_taken_as_resolved": "0.95 eV"}, "conduction offset": {"bar": "missed, with a mean error in a change of 0.70 eV, against a bar of 0.35 and 1.42 for predicting no change", "least_change_taken_as_resolved": "0.95 eV"}}}, "warnings": ["Nothing tests how far the two crystals would react in time, or whether this interface could be grown. Other faces, endings or oxygen contents can give very different values."], "substrate": {"formula": "HfO2", "space_group": "P4_2/nmc", "lattice_lengths_A": [3.564, 3.564, 5.152], "face": "(100)", "cells_in_the_ending": 1, "outer_planes_before_relaxing": "HfO₂, HfO₂ at 1.8 Å", "on_the_relaxed_bare_face": "each element's outermost atom lies at a depth of 0.0 Å for O and 0.3 Å for Hf", "hse06_gap_eV": 6.3, "r2scan_rvv10_gap_without_spin_orbit_coupling_eV": 5.16, "spin_orbit_coupling_included": true, "bare_ionisation_energy_eV": 7.18, "bare_electron_affinity_eV": 0.88}, "film": {"formula": "Ge2ON2", "space_group": "Cmc2_1", "lattice_lengths_A": [9.301, 5.747, 5.109], "face": "(110)", "cells_in_the_ending": 1, "outer_planes_before_relaxing": "GeN, O at 0.4 Å, GeN at 1.4 Å, GeN at 1.9 Å", "on_the_relaxed_bare_face": "each element's outermost atom lies at a depth of 0.0 Å for N, 0.4 Å for Ge and 0.4 Å for O", "note": "The lattice lengths are the unstrained crystal's, and the bare levels the strained film's.", "hse06_gap_eV": 4.46, "r2scan_rvv10_gap_without_spin_orbit_coupling_eV": 3.38, "spin_orbit_coupling_included": true, "bare_ionisation_energy_eV": 7.89, "bare_electron_affinity_eV": 3.43}, "fit": "2 cells of Ge₂ON₂(110) on 3 of HfO₂(100), with [001] along [001], in 55.1 Å² and 179 atoms; the film is strained by +0.9% and −2.2% in the plane and +0.8% along its normal", "values": {"valence_offset_eV": 0.51, "conduction_offset_eV": -1.34, "work_of_separation_J_per_m2": 2.06, "shortest_distance_across_A": 1.77, "interface_dipole_eV": 1.21, "alignment": "straddling (type I), with the lower conduction edge in Ge₂ON₂ and the higher valence edge in Ge₂ON₂"}, "standard_errors": {}, "definitions": {"valence_offset_eV": "The film's valence edge less the substrate's.", "conduction_offset_eV": "The film's conduction edge less the substrate's.", "work_of_separation_J_per_m2": "The energy to part the interface into two relaxed slabs, with the film still strained.", "shortest_distance_across_A": "The shortest distance between an atom of the substrate and one of the film.", "interface_dipole_eV": "How far joining raises the film's levels against the substrate's, from where a common vacuum level puts them."}, "search": ["the learned potential PET-MAD, with D3's dispersion, relaxed 32 placings, and has a work of separation of 1.98 J/m² for this one", "HfO₂ ends, before relaxing and in one cell of its face, in HfO₂, HfO₂ at 1.8 Å", "Ge₂ON₂ ends, before relaxing and in one cell of its face, in GeN, O at 0.4 Å, GeN at 1.4 Å, GeN at 1.9 Å"], "other_endings": [], "bonding": "shortest distance across 1.77 Å (Ge–O, the film's atom first); contacts within 1.17 times their covalent radii and 0.7 Å of both atoms' shortest: Ge–O 3.6 per nm² at 1.77–1.78 Å, N–Hf 3.6 per nm² at 2.21–2.28 Å, O–Hf 1.8 per nm² at 2.53 Å", "structure": {"cell_A": [[0.0, 5.152, 0.0], [-10.693, 0.0, 0.0], [0.0, 0.0, 51.2]], "symbols": "Hf O O Hf O O Hf O O Hf O O Hf O O Hf O O Hf O O Hf O O Hf O O Hf O O Hf O O Hf O O Hf O O Hf O O Hf O O Hf O O Hf O O Hf O O Hf O O Hf O O Hf O O Hf O O Hf O O Hf O O Hf O O Hf O O Hf O O Hf O O Hf O O Hf O O Hf O O Hf O O Hf O O N Ge O N Ge Ge N O Ge N N Ge O N Ge Ge N O Ge N N Ge O N Ge Ge N O Ge N N Ge O N Ge Ge N O Ge N N Ge O N Ge Ge N O Ge N N Ge O N Ge Ge N O Ge N N Ge O N Ge Ge N O Ge N N Ge O N Ge Ge N O Ge N", "substrate_atoms": 99, "positions_from_the_learned_potential_A": [[-7.13, 2.05, 7.03], [-5.35, 0.91, 6.69], [-5.35, 3.34, 6.76], [-5.35, 4.68, 8.3], [-7.13, 0.69, 8.54], [-7.13, 3.31, 8.59], [-7.13, 2.52, 10.52], [-5.35, 1.57, 10.51], [-5.35, 4.14, 10.36], [-5.35, 0.0, 12.2], [-7.13, 1.04, 12.2], [-7.13, 3.61, 12.2], [-7.13, 2.58, 13.98], [-5.35, 1.54, 13.98], [-5.35, 4.11, 13.98], [-5.35, 0.0, 15.76], [-7.13, 1.04, 15.76], [-7.13, 3.61, 15.76], [-7.13, 2.58, 17.54], [-5.35, 1.54, 17.54], [-5.35, 4.11, 17.54], [-5.35, 0.0, 19.32], [-7.13, 1.04, 19.32], [-7.13, 3.61, 19.32], [-7.17, 2.61, 21.1], [-5.45, 1.54, 21.12], [-5.22, 4.11, 21.14], [-5.34, 0.08, 22.91], [-7.17, 1.06, 23.01], [-7.02, 3.63, 22.88], [-7.2, 2.41, 24.63], [-5.01, 1.7, 24.4], [-6.01, 4.26, 25.06], [-3.56, 2.05, 7.03], [-1.78, 0.91, 6.69], [-1.78, 3.34, 6.76], [-1.78, 4.68, 8.3], [-3.56, 0.69, 8.54], [-3.57, 3.31, 8.59], [-3.56, 2.52, 10.52], [-1.78, 1.57, 10.51], [-1.78, 4.14, 10.36], [-1.78, 0.0, 12.2], [-3.56, 1.04, 12.2], [-3.56, 3.61, 12.2], [-3.56, 2.58, 13.98], [-1.78, 1.54, 13.98], [-1.78, 4.11, 13.98], [-1.78, 0.0, 15.76], [-3.56, 1.04, 15.76], [-3.56, 3.61, 15.76], [-3.56, 2.58, 17.54], [-1.78, 1.54, 17.54], [-1.78, 4.11, 17.54], [-1.78, 0.0, 19.32], [-3.56, 1.04, 19.32], [-3.56, 3.61, 19.32], [-3.57, 2.54, 21.1], [-1.69, 1.52, 21.1], [-1.93, 4.08, 21.11], [-1.78, 0.02, 22.84], [-3.57, 0.89, 22.4], [-3.58, 3.78, 23.27], [-3.44, 2.76, 24.92], [-2.03, 1.64, 24.22], [-1.31, 4.15, 24.9], [-0.0, 2.05, 7.03], [-8.91, 0.91, 6.69], [-8.91, 3.34, 6.76], [-8.91, 4.68, 8.3], [-10.69, 0.69, 8.54], [-0.0, 3.31, 8.59], [-10.69, 2.52, 10.52], [-8.91, 1.57, 10.51], [-8.91, 4.14, 10.36], [-8.91, 0.0, 12.2], [0.0, 1.04, 12.2], [0.0, 3.61, 12.2], [0.0, 2.58, 13.98], [-8.91, 1.54, 13.98], [-8.91, 4.11, 13.98], [-8.91, 0.0, 15.76], [0.0, 1.04, 15.76], [0.0, 3.61, 15.76], [0.0, 2.58, 17.54], [-8.91, 1.54, 17.54], [-8.91, 4.11, 17.54], [-8.91, 0.0, 19.32], [0.0, 1.04, 19.32], [0.0, 3.61, 19.32], [-10.64, 2.57, 21.07], [-8.9, 1.57, 21.05], [-8.9, 4.16, 21.15], [-8.88, 4.97, 23.12], [-10.62, 0.99, 22.94], [-0.11, 3.58, 22.83], [-10.62, 2.34, 24.54], [-8.92, 1.17, 24.79], [-8.95, 3.61, 24.59], [-10.53, 4.18, 44.51], [-10.21, 2.55, 44.1], [-8.64, 1.82, 44.09], [-0.68, 1.53, 43.22], [-0.52, 4.88, 43.01], [-7.59, 2.32, 42.74], [-2.14, 4.12, 42.49], [-10.22, 4.55, 41.56], [-8.54, 4.9, 41.22], [-8.21, 1.55, 41.21], [-8.19, 4.13, 39.59], [-7.88, 2.33, 39.58], [-0.87, 1.91, 39.19], [-8.94, 1.55, 38.31], [-8.79, 4.91, 38.05], [-10.53, 2.32, 37.83], [-10.37, 4.13, 37.57], [-7.73, 4.48, 36.71], [-0.74, 4.9, 36.3], [-0.44, 1.55, 36.29], [-0.45, 4.13, 34.67], [-0.14, 2.33, 34.65], [-9.17, 1.91, 34.26], [-1.2, 1.55, 33.38], [-1.05, 4.91, 33.12], [-8.14, 2.32, 32.9], [-7.98, 4.13, 32.64], [-10.69, 4.48, 31.79], [-9.04, 4.9, 31.37], [-8.74, 1.54, 31.37], [-8.74, 4.11, 29.76], [-8.37, 2.32, 29.77], [-1.36, 1.93, 29.36], [-9.39, 1.53, 28.48], [-9.27, 4.88, 28.19], [-0.3, 2.3, 28.0], [-0.16, 4.1, 27.66], [-8.13, 4.33, 26.99], [-1.24, 4.96, 26.47], [-0.85, 1.56, 26.45], [-5.18, 4.18, 44.51], [-4.86, 2.55, 44.1], [-3.29, 1.82, 44.09], [-6.02, 1.53, 43.22], [-5.87, 4.88, 43.01], [-2.24, 2.32, 42.74], [-7.48, 4.12, 42.49], [-4.88, 4.55, 41.56], [-3.2, 4.9, 41.22], [-2.87, 1.55, 41.21], [-2.85, 4.13, 39.59], [-2.53, 2.33, 39.58], [-6.22, 1.91, 39.19], [-3.59, 1.55, 38.31], [-3.44, 4.91, 38.05], [-5.18, 2.32, 37.83], [-5.03, 4.13, 37.57], [-2.39, 4.48, 36.71], [-6.09, 4.9, 36.3], [-5.79, 1.55, 36.29], [-5.8, 4.13, 34.67], [-5.48, 2.33, 34.65], [-3.82, 1.91, 34.26], [-6.55, 1.55, 33.38], [-6.4, 4.91, 33.12], [-2.79, 2.32, 32.9], [-2.63, 4.13, 32.64], [-5.34, 4.48, 31.79], [-3.69, 4.9, 31.37], [-3.39, 1.56, 31.34], [-3.3, 4.15, 29.74], [-3.03, 2.33, 29.71], [-6.66, 1.99, 29.51], [-4.06, 1.6, 28.34], [-3.96, 4.92, 28.23], [-5.77, 2.36, 28.04], [-5.53, 4.16, 27.85], [-2.97, 4.4, 26.78], [-6.55, 5.01, 26.59], [-6.57, 1.65, 26.6]], "relaxed_positions_A": [[-7.13, 2.05, 7.03], [-5.35, 0.91, 6.69], [-5.35, 3.34, 6.76], [-5.35, 4.68, 8.3], [-7.13, 0.69, 8.54], [-7.13, 3.31, 8.59], [-7.13, 2.52, 10.52], [-5.35, 1.57, 10.51], [-5.35, 4.14, 10.36], [-5.35, 0.0, 12.2], [-7.13, 1.04, 12.2], [-7.13, 3.61, 12.2], [-7.13, 2.58, 13.98], [-5.35, 1.54, 13.98], [-5.35, 4.11, 13.98], [-5.35, 0.0, 15.76], [-7.13, 1.04, 15.76], [-7.13, 3.61, 15.76], [-7.13, 2.58, 17.54], [-5.35, 1.54, 17.54], [-5.35, 4.11, 17.54], [-5.35, 0.0, 19.32], [-7.13, 1.04, 19.32], [-7.13, 3.61, 19.32], [-7.17, 2.61, 21.1], [-5.45, 1.54, 21.11], [-5.23, 4.11, 21.14], [-5.34, 0.08, 22.9], [-7.17, 1.06, 23.0], [-7.02, 3.64, 22.88], [-7.2, 2.41, 24.62], [-5.0, 1.71, 24.4], [-6.03, 4.26, 25.06], [-3.56, 2.05, 7.03], [-1.78, 0.91, 6.69], [-1.78, 3.34, 6.76], [-1.78, 4.68, 8.3], [-3.56, 0.69, 8.54], [-3.57, 3.31, 8.59], [-3.56, 2.52, 10.52], [-1.78, 1.57, 10.51], [-1.78, 4.14, 10.36], [-1.78, 0.0, 12.2], [-3.56, 1.04, 12.2], [-3.56, 3.61, 12.2], [-3.56, 2.58, 13.98], [-1.78, 1.54, 13.98], [-1.78, 4.11, 13.98], [-1.78, 0.0, 15.76], [-3.56, 1.04, 15.76], [-3.56, 3.61, 15.76], [-3.56, 2.58, 17.54], [-1.78, 1.54, 17.54], [-1.78, 4.11, 17.54], [-1.78, 0.0, 19.32], [-3.56, 1.04, 19.32], [-3.56, 3.61, 19.32], [-3.57, 2.54, 21.11], [-1.69, 1.51, 21.1], [-1.91, 4.07, 21.1], [-1.78, 0.02, 22.83], [-3.57, 0.89, 22.39], [-3.57, 3.77, 23.26], [-3.42, 2.76, 24.91], [-2.02, 1.64, 24.2], [-1.33, 4.15, 24.9], [-0.0, 2.05, 7.03], [-8.91, 0.91, 6.69], [-8.91, 3.34, 6.76], [-8.91, 4.68, 8.3], [-10.69, 0.69, 8.54], [-0.0, 3.31, 8.59], [-10.69, 2.52, 10.52], [-8.91, 1.57, 10.51], [-8.91, 4.14, 10.36], [-8.91, 0.0, 12.2], [0.0, 1.04, 12.2], [0.0, 3.61, 12.2], [0.0, 2.58, 13.98], [-8.91, 1.54, 13.98], [-8.91, 4.11, 13.98], [-8.91, 0.0, 15.76], [0.0, 1.04, 15.76], [0.0, 3.61, 15.76], [0.0, 2.58, 17.54], [-8.91, 1.54, 17.54], [-8.91, 4.11, 17.54], [-8.91, 0.0, 19.32], [0.0, 1.04, 19.32], [0.0, 3.61, 19.32], [-10.64, 2.57, 21.07], [-8.89, 1.57, 21.04], [-8.9, 4.15, 21.15], [-8.88, 4.96, 23.12], [-10.61, 0.98, 22.93], [-0.1, 3.58, 22.84], [-10.61, 2.33, 24.52], [-8.91, 1.16, 24.79], [-8.95, 3.61, 24.59], [-10.51, 4.18, 44.52], [-10.19, 2.55, 44.11], [-8.63, 1.82, 44.11], [-0.67, 1.53, 43.24], [-0.51, 4.87, 43.02], [-7.58, 2.32, 42.75], [-2.12, 4.12, 42.51], [-10.21, 4.54, 41.57], [-8.53, 4.9, 41.23], [-8.2, 1.55, 41.22], [-8.18, 4.13, 39.61], [-7.87, 2.33, 39.6], [-0.86, 1.91, 39.2], [-8.93, 1.55, 38.33], [-8.78, 4.91, 38.07], [-10.52, 2.32, 37.85], [-10.36, 4.12, 37.58], [-7.72, 4.48, 36.73], [-0.73, 4.9, 36.31], [-0.43, 1.55, 36.3], [-0.44, 4.13, 34.68], [-0.13, 2.33, 34.67], [-9.16, 1.91, 34.27], [-1.19, 1.55, 33.4], [-1.04, 4.91, 33.14], [-8.12, 2.32, 32.92], [-7.97, 4.12, 32.66], [-10.68, 4.48, 31.8], [-9.03, 4.9, 31.39], [-8.73, 1.54, 31.39], [-8.75, 4.1, 29.77], [-8.37, 2.32, 29.77], [-1.37, 1.92, 29.36], [-9.4, 1.53, 28.48], [-9.28, 4.88, 28.2], [-0.3, 2.3, 28.0], [-0.16, 4.1, 27.66], [-8.13, 4.3, 27.01], [-1.26, 4.96, 26.47], [-0.88, 1.57, 26.45], [-5.17, 4.18, 44.52], [-4.85, 2.55, 44.11], [-3.28, 1.82, 44.11], [-6.01, 1.53, 43.24], [-5.86, 4.87, 43.02], [-2.23, 2.32, 42.75], [-7.47, 4.12, 42.51], [-4.86, 4.54, 41.57], [-3.18, 4.9, 41.23], [-2.86, 1.55, 41.22], [-2.84, 4.13, 39.61], [-2.52, 2.33, 39.6], [-6.21, 1.91, 39.2], [-3.58, 1.55, 38.33], [-3.43, 4.91, 38.07], [-5.17, 2.32, 37.85], [-5.02, 4.12, 37.58], [-2.38, 4.48, 36.73], [-6.08, 4.9, 36.31], [-5.78, 1.55, 36.3], [-5.79, 4.13, 34.68], [-5.47, 2.33, 34.67], [-3.81, 1.91, 34.27], [-6.54, 1.55, 33.4], [-6.39, 4.91, 33.14], [-2.78, 2.32, 32.92], [-2.62, 4.12, 32.66], [-5.33, 4.48, 31.8], [-3.68, 4.9, 31.39], [-3.38, 1.55, 31.35], [-3.3, 4.14, 29.75], [-3.03, 2.33, 29.72], [-6.66, 1.98, 29.52], [-4.07, 1.59, 28.37], [-3.96, 4.91, 28.24], [-5.77, 2.35, 28.04], [-5.54, 4.16, 27.86], [-2.98, 4.39, 26.8], [-6.57, 5.0, 26.59], [-6.57, 1.65, 26.6]], "largest_force_eV_per_A": 0.052}, "run_times": ["structure search with the learned potential PET-MAD and D3 (179 atoms): 417 s on 16 vCPUs (AMD EPYC).", "r²SCAN+rVV10 potentials and edges of a bulk crystal in our DFT code, 2 runs (6 to 10 atoms): 4 to 5 s each on 16 vCPUs (AMD EPYC).", "HSE06 band edges of a bulk crystal in our DFT code, 2 runs (6 to 10 atoms): 7 to 33 s each on 16 vCPUs (AMD EPYC).", "r²SCAN+rVV10 relaxation of a slab in our DFT code, 3 runs (80 to 179 atoms): 131 to 367 s each on 16 vCPUs (AMD EPYC, Intel Xeon).", "r²SCAN+rVV10 single point of a slab in our DFT code, 3 runs (80 to 179 atoms): 20 to 165 s each on 16 vCPUs (AMD EPYC)."]}